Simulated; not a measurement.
{"series": "The structure and bands of amorphous In–Ga–Sn–Zn oxides in which Sn is 1/6 of the cations and Zn 1/3", "what_changes": "how much of the rest is Ga, in place of In, with the O that keeps every cation fully oxidised, and the cells' size and rate of cooling where the members' names differ in them. Size alone can do as much as a cation, since In-rich cells of 60 metal atoms quenched 2 to 3% denser than those of 72. Films of In, Ga and Zn alone, but for In₂O₃ in its smaller cells, were quenched by another version of the learned potential", "about": "These values are gathered from the members' own records, and the series may have further members that aren't given here. A pair of members is compared in the methods that have both. The methods disagree on it if two put it in opposite orders, each by more than any stated margin, and it's otherwise too close to tell if one is within that margin. Signs are counted likewise. A percentage is null where the mean size is within the margin. Agreement between methods doesn't show that they're right.", "quantities": [{"quantity": "gap, in eV", "methods_and_checks": ["Plane-wave PAW calculations in the DFT code, on periodic amorphous cells of 52 to 72 metal atoms, which a learned potential quenched and r²SCAN relaxed. The other methods are single points there, and the nuclei are at rest. DD-PBE0 has 1/ε∞ of exact exchange, and HISS is a double range-separated hybrid. DD-RSH-CAM has Thomas and Fermi's range here, counting any filled outer d shells, which isn't fitted to ε(q) as the published method's is. Each value is from six cells, which the methods share, so they can agree on a difference that is only the cells' scatter. Cells that began to crystallise, or that formed an O–O or metal–metal bond, were dropped, and r²SCAN aged the rest by keeping the lower forms that passing defects set off. Real films are sputtered or grown, and not quenched. The gap is from the highest filled level to the lowest empty one. The former is a localised tail state, so it isn't a Tauc gap. Before any ageing, eight cells of InGaZnO₄ that were three times as large had mean gaps at Γ 11 ± 4% narrower in r²SCAN and 7 ± 2% in HSE06 than eight of 168 atoms (with standard errors). So the gap isn't converged in size, probably since a larger cell holds a deeper tail state. Measured amorphous oxides with Sn, Si or Mg were compared with the nearest of our films, or with a mean of two. Films with W, Al, Hf or any other added cation weren't checked, nor were any masses, edges or permittivities. Four densities, of In–Si and In–Sn oxides, were 7.2% off in r²SCAN (root mean square), and their changes by 60% of the measured ones, which misses our bars of 5 and 50%. In–Si's three were 5 to 9% too high and In–Sn's 4% too low, but they were measured in different ways. With no bar set, ours were 16 and 21% denser than an ALD Sn–Zn oxide and SnO₂ from solution. The peaks of nine In–O, Sn–O and Zn–O bond lengths were 0.8% off (root mean square), within our bar of 2%. Against six measured gaps of oxides with Sn or Mg, HSE06's were 17 to 45% too narrow (31% on average), which misses our bar of 15%, r²SCAN's 63% and TASK's 36%, while DD-RSH-CAM's were on average 18% too wide. HISS's and DD-PBE0's were 12 and 15% off, either way (root mean squares). No method gave the changes from film to film better than guessing none, though the papers' ways of reading a gap differ by about as much as their films do. A measured gap is an extrapolated onset, which leaves out the tail states that set these."], "members": [{"member": "In:Sn:Zn = 3:1:2, in cells of 145 atoms, cooled at 30 K/ps", "note": "r²SCAN's standard error over 6 cells is 0.03. The two DD hybrids take 1/ε∞ = 0.251. Its cells' Bragg strength, a measure of order that is about 1 in a crystal, and lower in a glass's larger cells, is 0.24.", "r²SCAN": 1.03, "TASK": 1.89, "HSE06": 2.09, "HISS": 3.0, "DD-PBE0": 2.79, "DD-RSH-CAM": 3.58}, {"member": "In:Ga:Sn:Zn = 2:1:1:2, in cells of 145 atoms, cooled at 30 K/ps", "note": "r²SCAN's standard error over 6 cells is 0.08. The two DD hybrids take 1/ε∞ = 0.259. Its cells' Bragg strength, a measure of order that is about 1 in a crystal, and lower in a glass's larger cells, is 0.2.", "r²SCAN": 1.18, "TASK": 2.06, "HSE06": 2.27, "HISS": 3.2, "DD-PBE0": 3.05, "DD-RSH-CAM": 3.85}], "agreement": {"margin": 0.1, "all methods": {"on_each_member's_sign": {"agree": 2, "disagree": 0}, "on_each_pair's_order": {"agree": 1, "disagree": 0}}, "TASK against r²SCAN": {"on_each_member's_sign": {"agree": 2, "disagree": 0}, "on_each_pair's_order": {"agree": 1, "disagree": 0}, "mean_difference": 0.87, "mean_absolute_difference_as_percent_of_the_mean_size": 78.7, "mean_absolute_difference_in_changes_between_members_as_percent_of_their_mean_size": 13.3}, "HSE06 against r²SCAN": {"on_each_member's_sign": {"agree": 2, "disagree": 0}, "on_each_pair's_order": {"agree": 1, "disagree": 0}, "mean_difference": 1.07, "mean_absolute_difference_as_percent_of_the_mean_size": 97.3, "mean_absolute_difference_in_changes_between_members_as_percent_of_their_mean_size": 20.0}, "HISS against r²SCAN": {"on_each_member's_sign": {"agree": 2, "disagree": 0}, "on_each_pair's_order": {"agree": 1, "disagree": 0}, "mean_difference": 2.0, "mean_absolute_difference_as_percent_of_the_mean_size": 180.5, "mean_absolute_difference_in_changes_between_members_as_percent_of_their_mean_size": 33.3}, "DD-PBE0 against r²SCAN": {"on_each_member's_sign": {"agree": 2, "disagree": 0}, "on_each_pair's_order": {"agree": 1, "disagree": 0}, "mean_difference": 1.81, "mean_absolute_difference_as_percent_of_the_mean_size": 164.3, "mean_absolute_difference_in_changes_between_members_as_percent_of_their_mean_size": 73.3}, "DD-RSH-CAM against r²SCAN": {"on_each_member's_sign": {"agree": 2, "disagree": 0}, "on_each_pair's_order": {"agree": 1, "disagree": 0}, "mean_difference": 2.61, "mean_absolute_difference_as_percent_of_the_mean_size": 236.2, "mean_absolute_difference_in_changes_between_members_as_percent_of_their_mean_size": 80.0}}}, {"quantity": "valence edge against a reference at the O atoms, in eV", "methods_and_checks": ["Plane-wave PAW calculations in the DFT code, on periodic amorphous cells of 52 to 72 metal atoms, which a learned potential quenched and r²SCAN relaxed. The other methods are single points there, and the nuclei are at rest. DD-PBE0 has 1/ε∞ of exact exchange, and HISS is a double range-separated hybrid. DD-RSH-CAM has Thomas and Fermi's range here, counting any filled outer d shells, which isn't fitted to ε(q) as the published method's is. Each value is from six cells, which the methods share, so they can agree on a difference that is only the cells' scatter. Cells that began to crystallise, or that formed an O–O or metal–metal bond, were dropped, and r²SCAN aged the rest by keeping the lower forms that passing defects set off. Real films are sputtered or grown, and not quenched. An edge's zero is the electrostatic potential within 0.5 Å of the O nuclei, less the free atom's, as a mean. It depends on the PAW datasets, so only changes between films in one method mean anything. Those aren't band offsets, since the zero moves with O's neighbours, as a core level does. Before any ageing, eight cells of InGaZnO₄ that were three times as large had mean gaps at Γ 11 ± 4% narrower in r²SCAN and 7 ± 2% in HSE06 than eight of 168 atoms (with standard errors). So the gap isn't converged in size, probably since a larger cell holds a deeper tail state."], "members": [{"member": "In:Sn:Zn = 3:1:2, in cells of 145 atoms, cooled at 30 K/ps", "note": "r²SCAN's standard error over 6 cells is 0.03. The two DD hybrids take 1/ε∞ = 0.251.", "r²SCAN": -10.21, "TASK": -10.71, "HSE06": -11.02, "HISS": -12.04, "DD-PBE0": -11.44, "DD-RSH-CAM": -12.26}, {"member": "In:Ga:Sn:Zn = 2:1:1:2, in cells of 145 atoms, cooled at 30 K/ps", "note": "r²SCAN's standard error over 6 cells is 0.07. The two DD hybrids take 1/ε∞ = 0.259.", "r²SCAN": -10.12, "TASK": -10.6, "HSE06": -10.94, "HISS": -11.95, "DD-PBE0": -11.41, "DD-RSH-CAM": -12.22}], "agreement": {"margin": 0.09, "all methods": {"on_each_member's_sign": {"agree": 2, "disagree": 0}, "on_each_pair's_order": {"agree": 0, "disagree": 0, "too_close_to_tell": 1}}, "TASK against r²SCAN": {"on_each_member's_sign": {"agree": 2, "disagree": 0}, "on_each_pair's_order": {"agree": 0, "disagree": 0, "too_close_to_tell": 1}, "mean_difference": -0.49, "mean_absolute_difference_as_percent_of_the_mean_size": 4.8, "mean_absolute_difference_in_changes_between_members_as_percent_of_their_mean_size": 22.2}, "HSE06 against r²SCAN": {"on_each_member's_sign": {"agree": 2, "disagree": 0}, "on_each_pair's_order": {"agree": 0, "disagree": 0, "too_close_to_tell": 1}, "mean_difference": -0.815, "mean_absolute_difference_as_percent_of_the_mean_size": 8.0, "mean_absolute_difference_in_changes_between_members_as_percent_of_their_mean_size": 11.1}, "HISS against r²SCAN": {"on_each_member's_sign": {"agree": 2, "disagree": 0}, "on_each_pair's_order": {"agree": 0, "disagree": 0, "too_close_to_tell": 1}, "mean_difference": -1.83, "mean_absolute_difference_as_percent_of_the_mean_size": 18.0, "mean_absolute_difference_in_changes_between_members_as_percent_of_their_mean_size": 0.0}, "DD-PBE0 against r²SCAN": {"on_each_member's_sign": {"agree": 2, "disagree": 0}, "on_each_pair's_order": {"agree": 0, "disagree": 0, "too_close_to_tell": 1}, "mean_difference": -1.26, "mean_absolute_difference_as_percent_of_the_mean_size": 12.4, "mean_absolute_difference_in_changes_between_members_as_percent_of_their_mean_size": 66.7}, "DD-RSH-CAM against r²SCAN": {"on_each_member's_sign": {"agree": 2, "disagree": 0}, "on_each_pair's_order": {"agree": 0, "disagree": 0, "too_close_to_tell": 1}, "mean_difference": -2.08, "mean_absolute_difference_as_percent_of_the_mean_size": 20.4, "mean_absolute_difference_in_changes_between_members_as_percent_of_their_mean_size": 55.6}}}, {"quantity": "conduction edge against a reference at the O atoms, in eV", "methods_and_checks": ["Plane-wave PAW calculations in the DFT code, on periodic amorphous cells of 52 to 72 metal atoms, which a learned potential quenched and r²SCAN relaxed. The other methods are single points there, and the nuclei are at rest. DD-PBE0 has 1/ε∞ of exact exchange, and HISS is a double range-separated hybrid. DD-RSH-CAM has Thomas and Fermi's range here, counting any filled outer d shells, which isn't fitted to ε(q) as the published method's is. Each value is from six cells, which the methods share, so they can agree on a difference that is only the cells' scatter. Cells that began to crystallise, or that formed an O–O or metal–metal bond, were dropped, and r²SCAN aged the rest by keeping the lower forms that passing defects set off. Real films are sputtered or grown, and not quenched. An edge's zero is the electrostatic potential within 0.5 Å of the O nuclei, less the free atom's, as a mean. It depends on the PAW datasets, so only changes between films in one method mean anything. Those aren't band offsets, since the zero moves with O's neighbours, as a core level does."], "members": [{"member": "In:Sn:Zn = 3:1:2, in cells of 145 atoms, cooled at 30 K/ps", "note": "r²SCAN's standard error over 6 cells is 0.005. The two DD hybrids take 1/ε∞ = 0.251.", "r²SCAN": -9.18, "TASK": -8.82, "HSE06": -8.93, "HISS": -9.04, "DD-PBE0": -8.65, "DD-RSH-CAM": -8.68}, {"member": "In:Ga:Sn:Zn = 2:1:1:2, in cells of 145 atoms, cooled at 30 K/ps", "note": "r²SCAN's standard error over 6 cells is 0.01. The two DD hybrids take 1/ε∞ = 0.259.", "r²SCAN": -8.93, "TASK": -8.54, "HSE06": -8.67, "HISS": -8.75, "DD-PBE0": -8.36, "DD-RSH-CAM": -8.38}], "agreement": {"margin": 0.03, "all methods": {"on_each_member's_sign": {"agree": 2, "disagree": 0}, "on_each_pair's_order": {"agree": 1, "disagree": 0}}, "TASK against r²SCAN": {"on_each_member's_sign": {"agree": 2, "disagree": 0}, "on_each_pair's_order": {"agree": 1, "disagree": 0}, "mean_difference": 0.375, "mean_absolute_difference_as_percent_of_the_mean_size": 4.1, "mean_absolute_difference_in_changes_between_members_as_percent_of_their_mean_size": 12.0}, "HSE06 against r²SCAN": {"on_each_member's_sign": {"agree": 2, "disagree": 0}, "on_each_pair's_order": {"agree": 1, "disagree": 0}, "mean_difference": 0.255, "mean_absolute_difference_as_percent_of_the_mean_size": 2.8, "mean_absolute_difference_in_changes_between_members_as_percent_of_their_mean_size": 4.0}, "HISS against r²SCAN": {"on_each_member's_sign": {"agree": 2, "disagree": 0}, "on_each_pair's_order": {"agree": 1, "disagree": 0}, "mean_difference": 0.16, "mean_absolute_difference_as_percent_of_the_mean_size": 1.8, "mean_absolute_difference_in_changes_between_members_as_percent_of_their_mean_size": 16.0}, "DD-PBE0 against r²SCAN": {"on_each_member's_sign": {"agree": 2, "disagree": 0}, "on_each_pair's_order": {"agree": 1, "disagree": 0}, "mean_difference": 0.55, "mean_absolute_difference_as_percent_of_the_mean_size": 6.1, "mean_absolute_difference_in_changes_between_members_as_percent_of_their_mean_size": 16.0}, "DD-RSH-CAM against r²SCAN": {"on_each_member's_sign": {"agree": 2, "disagree": 0}, "on_each_pair's_order": {"agree": 1, "disagree": 0}, "mean_difference": 0.525, "mean_absolute_difference_as_percent_of_the_mean_size": 5.8, "mean_absolute_difference_in_changes_between_members_as_percent_of_their_mean_size": 20.0}}}, {"quantity": "electron's effective mass, in m₀", "methods_and_checks": ["Plane-wave PAW calculations in the DFT code, on periodic amorphous cells of 52 to 72 metal atoms, which a learned potential quenched and r²SCAN relaxed. The other methods are single points there, and the nuclei are at rest. Each value is from six cells, which the methods share, so they can agree on a difference that is only the cells' scatter. Cells that began to crystallise, or that formed an O–O or metal–metal bond, were dropped, and r²SCAN aged the rest by keeping the lower forms that passing defects set off. Real films are sputtered or grown, and not quenched. The mass is the mean of three at the conduction band's minimum, with no carriers."], "members": [{"member": "In:Sn:Zn = 3:1:2, in cells of 145 atoms, cooled at 30 K/ps", "note": "r²SCAN's standard error over 6 cells is 0.0004.", "r²SCAN": 0.201, "TASK": 0.252, "HSE06": 0.226}, {"member": "In:Ga:Sn:Zn = 2:1:1:2, in cells of 145 atoms, cooled at 30 K/ps", "note": "r²SCAN's standard error over 6 cells is 0.001.", "r²SCAN": 0.214, "TASK": 0.265, "HSE06": 0.237}], "agreement": {"margin": 0.004, "all methods": {"on_each_member's_sign": {"agree": 2, "disagree": 0}, "on_each_pair's_order": {"agree": 1, "disagree": 0}}, "TASK against r²SCAN": {"on_each_member's_sign": {"agree": 2, "disagree": 0}, "on_each_pair's_order": {"agree": 1, "disagree": 0}, "mean_difference": 0.051, "mean_absolute_difference_as_percent_of_the_mean_size": 24.6, "mean_absolute_difference_in_changes_between_members_as_percent_of_their_mean_size": 0.0}, "HSE06 against r²SCAN": {"on_each_member's_sign": {"agree": 2, "disagree": 0}, "on_each_pair's_order": {"agree": 1, "disagree": 0}, "mean_difference": 0.024, "mean_absolute_difference_as_percent_of_the_mean_size": 11.6, "mean_absolute_difference_in_changes_between_members_as_percent_of_their_mean_size": 15.4}}}, {"quantity": "optical permittivity ε∞", "methods_and_checks": ["Plane-wave PAW calculations in the DFT code, on periodic amorphous cells of 52 to 72 metal atoms, which a learned potential quenched and r²SCAN relaxed. The other methods are single points there, and the nuclei are at rest. Each value is from six cells, which the methods share, so they can agree on a difference that is only the cells' scatter. Cells that began to crystallise, or that formed an O–O or metal–metal bond, were dropped, and r²SCAN aged the rest by keeping the lower forms that passing defects set off. Real films are sputtered or grown, and not quenched. DD-PBE0's share of exact exchange is here 1.11 over r²SCAN's ε∞ of the cell. Its field is here at one k-point, in place of a 2×2×2 mesh, which lowered its ε∞ by 1% in a cell of InGaZnO₄."], "members": [{"member": "In:Sn:Zn = 3:1:2, in cells of 145 atoms, cooled at 30 K/ps", "note": "r²SCAN's standard error over 6 cells is 0.01.", "r²SCAN": 4.46, "DD-PBE0": 3.98}, {"member": "In:Ga:Sn:Zn = 2:1:1:2, in cells of 145 atoms, cooled at 30 K/ps", "note": "r²SCAN's standard error over 6 cells is 0.02.", "r²SCAN": 4.3, "DD-PBE0": 3.86}], "agreement": {"margin": 0.05, "DD-PBE0 against r²SCAN": {"on_each_member's_sign": {"agree": 2, "disagree": 0}, "on_each_pair's_order": {"agree": 1, "disagree": 0}, "mean_difference": -0.46, "mean_absolute_difference_as_percent_of_the_mean_size": 10.5, "mean_absolute_difference_in_changes_between_members_as_percent_of_their_mean_size": 25.0}}}, {"quantity": "ions' part of the static permittivity", "methods_and_checks": ["Plane-wave PAW calculations in the DFT code, on periodic amorphous cells of 52 to 72 metal atoms, which a learned potential quenched and r²SCAN relaxed. The other methods are single points there, and the nuclei are at rest. Each value is from six cells, which the methods share, so they can agree on a difference that is only the cells' scatter. Cells that began to crystallise, or that formed an O–O or metal–metal bond, were dropped, and r²SCAN aged the rest by keeping the lower forms that passing defects set off. Real films are sputtered or grown, and not quenched. The ions' part is harmonic and at fixed strain, and one soft mode can raise it greatly, so a film's is its cells' median."], "members": [{"member": "In:Sn:Zn = 3:1:2, in cells of 145 atoms, cooled at 30 K/ps", "note": "r²SCAN's standard error over 6 cells is 0.2.", "r²SCAN": 10.7}, {"member": "In:Ga:Sn:Zn = 2:1:1:2, in cells of 145 atoms, cooled at 30 K/ps", "note": "r²SCAN's standard error over 6 cells is 0.6.", "r²SCAN": 11.1}]}, {"quantity": "density, in g/cm³", "methods_and_checks": ["Plane-wave PAW calculations in the DFT code, on periodic amorphous cells of 52 to 72 metal atoms, which a learned potential quenched and r²SCAN relaxed. The other methods are single points there, and the nuclei are at rest. Each value is from six cells, which the methods share, so they can agree on a difference that is only the cells' scatter. Cells that began to crystallise, or that formed an O–O or metal–metal bond, were dropped, and r²SCAN aged the rest by keeping the lower forms that passing defects set off. Real films are sputtered or grown, and not quenched. Measured amorphous oxides with Sn, Si or Mg were compared with the nearest of our films, or with a mean of two. Films with W, Al, Hf or any other added cation weren't checked, nor were any masses, edges or permittivities. Four densities, of In–Si and In–Sn oxides, were 7.2% off in r²SCAN (root mean square), and their changes by 60% of the measured ones, which misses our bars of 5 and 50%. In–Si's three were 5 to 9% too high and In–Sn's 4% too low, but they were measured in different ways. With no bar set, ours were 16 and 21% denser than an ALD Sn–Zn oxide and SnO₂ from solution."], "members": [{"member": "In:Sn:Zn = 3:1:2, in cells of 145 atoms, cooled at 30 K/ps", "note": "r²SCAN's standard error over 6 cells is 0.02. Its cells' Bragg strength, a measure of order that is about 1 in a crystal, and lower in a glass's larger cells, is 0.24.", "r²SCAN": 6.55}, {"member": "In:Ga:Sn:Zn = 2:1:1:2, in cells of 145 atoms, cooled at 30 K/ps", "note": "r²SCAN's standard error over 6 cells is 0.04. Its cells' Bragg strength, a measure of order that is about 1 in a crystal, and lower in a glass's larger cells, is 0.2.", "r²SCAN": 6.36}]}, {"quantity": "mean In–O bond, in Å", "methods_and_checks": ["Plane-wave PAW calculations in the DFT code, on periodic amorphous cells of 52 to 72 metal atoms, which a learned potential quenched and r²SCAN relaxed. The other methods are single points there, and the nuclei are at rest. Each value is from six cells, which the methods share, so they can agree on a difference that is only the cells' scatter. Cells that began to crystallise, or that formed an O–O or metal–metal bond, were dropped, and r²SCAN aged the rest by keeping the lower forms that passing defects set off. Real films are sputtered or grown, and not quenched. A metal atom is bonded to each O within 2.65 Å for In, 2.4 Å for Ga, 2.35 Å for Al, 2.7 Å for Sc, 2.95 Å for Y, 3.2 Å for La, 2.15 Å for Si, 2.35 Å for Ge, 2.6 Å for Sn, 2.55 Å for Ti, 2.8 Å for Zr, 2.75 Å for Hf, 2.55 Å for Sb, 2.65 Å for Nb, 2.6 Å for Ta, 2.55 Å for W, 2.65 Å for Mg and 2.5 Å for Zn."], "members": [{"member": "In:Sn:Zn = 3:1:2, in cells of 145 atoms, cooled at 30 K/ps", "note": "r²SCAN's standard error over 6 cells is 0.002.", "r²SCAN": 2.19}, {"member": "In:Ga:Sn:Zn = 2:1:1:2, in cells of 145 atoms, cooled at 30 K/ps", "note": "r²SCAN's standard error over 6 cells is 0.003.", "r²SCAN": 2.197}]}, {"quantity": "mean Sn–O bond, in Å", "methods_and_checks": ["Plane-wave PAW calculations in the DFT code, on periodic amorphous cells of 52 to 72 metal atoms, which a learned potential quenched and r²SCAN relaxed. The other methods are single points there, and the nuclei are at rest. Each value is from six cells, which the methods share, so they can agree on a difference that is only the cells' scatter. Cells that began to crystallise, or that formed an O–O or metal–metal bond, were dropped, and r²SCAN aged the rest by keeping the lower forms that passing defects set off. Real films are sputtered or grown, and not quenched. A metal atom is bonded to each O within 2.65 Å for In, 2.4 Å for Ga, 2.35 Å for Al, 2.7 Å for Sc, 2.95 Å for Y, 3.2 Å for La, 2.15 Å for Si, 2.35 Å for Ge, 2.6 Å for Sn, 2.55 Å for Ti, 2.8 Å for Zr, 2.75 Å for Hf, 2.55 Å for Sb, 2.65 Å for Nb, 2.6 Å for Ta, 2.55 Å for W, 2.65 Å for Mg and 2.5 Å for Zn."], "members": [{"member": "In:Sn:Zn = 3:1:2, in cells of 145 atoms, cooled at 30 K/ps", "note": "r²SCAN's standard error over 6 cells is 0.003.", "r²SCAN": 2.082}, {"member": "In:Ga:Sn:Zn = 2:1:1:2, in cells of 145 atoms, cooled at 30 K/ps", "note": "r²SCAN's standard error over 6 cells is 0.002.", "r²SCAN": 2.083}]}, {"quantity": "mean Zn–O bond, in Å", "methods_and_checks": ["Plane-wave PAW calculations in the DFT code, on periodic amorphous cells of 52 to 72 metal atoms, which a learned potential quenched and r²SCAN relaxed. The other methods are single points there, and the nuclei are at rest. Each value is from six cells, which the methods share, so they can agree on a difference that is only the cells' scatter. Cells that began to crystallise, or that formed an O–O or metal–metal bond, were dropped, and r²SCAN aged the rest by keeping the lower forms that passing defects set off. Real films are sputtered or grown, and not quenched. A metal atom is bonded to each O within 2.65 Å for In, 2.4 Å for Ga, 2.35 Å for Al, 2.7 Å for Sc, 2.95 Å for Y, 3.2 Å for La, 2.15 Å for Si, 2.35 Å for Ge, 2.6 Å for Sn, 2.55 Å for Ti, 2.8 Å for Zr, 2.75 Å for Hf, 2.55 Å for Sb, 2.65 Å for Nb, 2.6 Å for Ta, 2.55 Å for W, 2.65 Å for Mg and 2.5 Å for Zn."], "members": [{"member": "In:Sn:Zn = 3:1:2, in cells of 145 atoms, cooled at 30 K/ps", "note": "r²SCAN's standard error over 6 cells is 0.007.", "r²SCAN": 2.032}, {"member": "In:Ga:Sn:Zn = 2:1:1:2, in cells of 145 atoms, cooled at 30 K/ps", "note": "r²SCAN's standard error over 6 cells is 0.007.", "r²SCAN": 2.045}]}, {"quantity": "mean number of bonds of In", "methods_and_checks": ["Plane-wave PAW calculations in the DFT code, on periodic amorphous cells of 52 to 72 metal atoms, which a learned potential quenched and r²SCAN relaxed. The other methods are single points there, and the nuclei are at rest. Each value is from six cells, which the methods share, so they can agree on a difference that is only the cells' scatter. Cells that began to crystallise, or that formed an O–O or metal–metal bond, were dropped, and r²SCAN aged the rest by keeping the lower forms that passing defects set off. Real films are sputtered or grown, and not quenched. A metal atom is bonded to each O within 2.65 Å for In, 2.4 Å for Ga, 2.35 Å for Al, 2.7 Å for Sc, 2.95 Å for Y, 3.2 Å for La, 2.15 Å for Si, 2.35 Å for Ge, 2.6 Å for Sn, 2.55 Å for Ti, 2.8 Å for Zr, 2.75 Å for Hf, 2.55 Å for Sb, 2.65 Å for Nb, 2.6 Å for Ta, 2.55 Å for W, 2.65 Å for Mg and 2.5 Å for Zn."], "members": [{"member": "In:Sn:Zn = 3:1:2, in cells of 145 atoms, cooled at 30 K/ps", "note": "r²SCAN's standard error over 6 cells is 0.04.", "r²SCAN": 5.63}, {"member": "In:Ga:Sn:Zn = 2:1:1:2, in cells of 145 atoms, cooled at 30 K/ps", "note": "r²SCAN's standard error over 6 cells is 0.04.", "r²SCAN": 5.68}]}, {"quantity": "mean number of bonds of Sn", "methods_and_checks": ["Plane-wave PAW calculations in the DFT code, on periodic amorphous cells of 52 to 72 metal atoms, which a learned potential quenched and r²SCAN relaxed. The other methods are single points there, and the nuclei are at rest. Each value is from six cells, which the methods share, so they can agree on a difference that is only the cells' scatter. Cells that began to crystallise, or that formed an O–O or metal–metal bond, were dropped, and r²SCAN aged the rest by keeping the lower forms that passing defects set off. Real films are sputtered or grown, and not quenched. A metal atom is bonded to each O within 2.65 Å for In, 2.4 Å for Ga, 2.35 Å for Al, 2.7 Å for Sc, 2.95 Å for Y, 3.2 Å for La, 2.15 Å for Si, 2.35 Å for Ge, 2.6 Å for Sn, 2.55 Å for Ti, 2.8 Å for Zr, 2.75 Å for Hf, 2.55 Å for Sb, 2.65 Å for Nb, 2.6 Å for Ta, 2.55 Å for W, 2.65 Å for Mg and 2.5 Å for Zn."], "members": [{"member": "In:Sn:Zn = 3:1:2, in cells of 145 atoms, cooled at 30 K/ps", "note": "r²SCAN's standard error over 6 cells is 0.05.", "r²SCAN": 5.82}, {"member": "In:Ga:Sn:Zn = 2:1:1:2, in cells of 145 atoms, cooled at 30 K/ps", "note": "r²SCAN's standard error over 6 cells is 0.04.", "r²SCAN": 5.85}]}, {"quantity": "mean number of bonds of Zn", "methods_and_checks": ["Plane-wave PAW calculations in the DFT code, on periodic amorphous cells of 52 to 72 metal atoms, which a learned potential quenched and r²SCAN relaxed. The other methods are single points there, and the nuclei are at rest. Each value is from six cells, which the methods share, so they can agree on a difference that is only the cells' scatter. Cells that began to crystallise, or that formed an O–O or metal–metal bond, were dropped, and r²SCAN aged the rest by keeping the lower forms that passing defects set off. Real films are sputtered or grown, and not quenched. A metal atom is bonded to each O within 2.65 Å for In, 2.4 Å for Ga, 2.35 Å for Al, 2.7 Å for Sc, 2.95 Å for Y, 3.2 Å for La, 2.15 Å for Si, 2.35 Å for Ge, 2.6 Å for Sn, 2.55 Å for Ti, 2.8 Å for Zr, 2.75 Å for Hf, 2.55 Å for Sb, 2.65 Å for Nb, 2.6 Å for Ta, 2.55 Å for W, 2.65 Å for Mg and 2.5 Å for Zn."], "members": [{"member": "In:Sn:Zn = 3:1:2, in cells of 145 atoms, cooled at 30 K/ps", "note": "r²SCAN's standard error over 6 cells is 0.07.", "r²SCAN": 4.35}, {"member": "In:Ga:Sn:Zn = 2:1:1:2, in cells of 145 atoms, cooled at 30 K/ps", "note": "r²SCAN's standard error over 6 cells is 0.06.", "r²SCAN": 4.49}]}, {"quantity": "mean number of bonds of O", "methods_and_checks": ["Plane-wave PAW calculations in the DFT code, on periodic amorphous cells of 52 to 72 metal atoms, which a learned potential quenched and r²SCAN relaxed. The other methods are single points there, and the nuclei are at rest. Each value is from six cells, which the methods share, so they can agree on a difference that is only the cells' scatter. Cells that began to crystallise, or that formed an O–O or metal–metal bond, were dropped, and r²SCAN aged the rest by keeping the lower forms that passing defects set off. Real films are sputtered or grown, and not quenched. A metal atom is bonded to each O within 2.65 Å for In, 2.4 Å for Ga, 2.35 Å for Al, 2.7 Å for Sc, 2.95 Å for Y, 3.2 Å for La, 2.15 Å for Si, 2.35 Å for Ge, 2.6 Å for Sn, 2.55 Å for Ti, 2.8 Å for Zr, 2.75 Å for Hf, 2.55 Å for Sb, 2.65 Å for Nb, 2.6 Å for Ta, 2.55 Å for W, 2.65 Å for Mg and 2.5 Å for Zn."], "members": [{"member": "In:Sn:Zn = 3:1:2, in cells of 145 atoms, cooled at 30 K/ps", "note": "r²SCAN's standard error over 6 cells is 0.01.", "r²SCAN": 3.69}, {"member": "In:Ga:Sn:Zn = 2:1:1:2, in cells of 145 atoms, cooled at 30 K/ps", "note": "r²SCAN's standard error over 6 cells is 0.03.", "r²SCAN": 3.61}]}]}